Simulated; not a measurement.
{"property": "local vibrational modes of a defect", "host": "bixbyite In₂O₃", "formula": "In2O3", "defect": "a vacancy of O paired with an interstitial H", "symbol": "v_O–H_i", "charge": "+1", "space_group_of_the_host": "Ia-3", "series": ["Local modes of an interstitial H paired with another defect, in bixbyite In₂O₃", "Local modes of v_O–H_i in bixbyite In₂O₃, by charge", "Local modes of v_O–H_i(+1) across hosts"], "method": "Every value is calculated by DFT, and not measured, in the plane-wave PAW program VASP 6.6.1, and is in the meta-GGA r²SCAN unless it's under another method's name. The cell has 80 sites, on the lattice of r²SCAN in our DFT code, with one mean-value k-point, a cutoff of 500 eV and the PAW files H_GW, In_d and O_GW_new. Its charge has a uniform background, and its forces no correction for that. Each run began with a rough one in PBEsol, from neutral atoms, whose mismatch in charge can set off a BRMIX warning there. The form and spin that it starts from were the lowest at this charge in HSE06, in a search of many sites, shapes and spins in our DFT code, on an earlier build, in which this charge is stable for some Fermi levels. That leaves out states whose carrier spreads into the host's bands. Such a search misses a lower form in about 4% of cases. r²SCAN relaxed that start, and moved the light atom (H#1) by ±0.02 Å along three axes. The other force constants began as the perfect supercell's in r²SCAN, with guessed springs for new bonds. Those that a local mode needs were then calculated, by further moves along it, until at least 95% of it lay along calculated moves. That analysis is by our own code. To compare methods, the screened hybrid HSE06 and the GGAs PBEsol and RPBE were each set to relax the defect in that cell, and to move it there along the highest of those modes, up to three (only the highest of a degenerate set), allowing for a small change in their shape. All keep that one lattice. Each method's own would change its values. There is no dispersion term, spin–orbit coupling, temperature or zero-point expansion of the lattice.", "lab_check": "For modes of H, r²SCAN passed a check against 43 measured lines, mostly stretches, in Si, Ge, III–V and II–VI compounds and oxides. Taking the anharmonic fundamental where one is given, it was 3.3% off on average and 12% at worst, and its changes between defects in one host were 15% off, with the right sign in all 61 that were over 3%. Ten of those stretches have only a harmonic value, which was 5% too high on average. With the same anharmonic shifts, HSE06 was about 4% off (mostly too high), PBEsol 6% (mostly too low) and RPBE 3%. Over both H and heavier atoms, 45 isotope shifts were 4.6% off. Most of the measured lines were read in abstracts, reviews and tables, and no mode in a gap of the host's bands was among them.", "known_error": "In 95 defects in oxides, nitrides and other crystals with wide gaps, a cell of about twice this size changed local modes by 0.5% on average and 2.6% at most, but for one that relaxed otherwise. A 2×2×2 k-mesh changed those of about 120 defects by 0.2% on average and 3% at most. Harder PAW files at 950 eV changed 115 defects' modes by 0.5% on average and 7% at most. Moving every atom changed three defects' by at most 0.2%. A mode near a band's edge can count as local in one cell and not in another, and one can be missed if it's weakly localised, above all in a gap, or if it lies mostly on a displaced neighbour. Under 1,000 cm⁻¹ HSE06's values, which come from its forces, are now and then rough. ", "definitions": "A local mode here lies outside the perfect crystal's phonon bands (over 1% above their top, or in a gap and 2.5% clear of them), and has at least 30% of its kinetic energy on the light atoms and their neighbours. The defect's other atoms may have modes of their own, which are given apart, and only where they were calculated and lie over 2% above the bands. The point group is that of the atoms within about 3 Å of the defect, to 0.05 Å. Modes that it makes degenerate are given as one, at their mean, since the cell's shape and its k-points can split them, and can lower the point group too. Wavenumbers are harmonic unless they're called anharmonic, and are for each element's commonest isotope. Whether a mode shows in infrared absorption or Raman scattering isn't calculated. A light atom's force constants and own wavenumbers are with every other atom held, along its three principal axes, and aren't lines of a spectrum. Its quartiles are those of the wavenumbers among which its kinetic energy along that axis is shared once all atoms move. Inside the host's bands these are rough, since they rest mostly on the perfect crystal's force constants, and are no sharp lines. A small v is a vacancy.", "notes": ["The perfect host's force constants were calculated with the PAW file In_d_GW in place of In_d.", "In the search the H simply filled the vacancy's site, so this is substitutional H."], "structure_in_r²SCAN": {"shape": "One H lies on a 4-fold site of O, with 3 In at 2.05 to 2.45 Å.", "point_group": "C1", "atoms_Å": {"H#1": "0.000 0.000 0.000", "In#2": "-1.101 1.539 0.801", "In#3": "1.477 -1.367 0.805", "In#4": "1.522 1.236 -1.469", "In#5": "-0.804 -1.443 -1.855", "O#6": "-2.293 -2.309 -0.642"}, "largest_force_left_eV/Å": 0.007}, "electrons_in_r²SCAN": {"net_spin_μB": 0, "least_gap_within_one_spin_at_the_k_point_eV": 2.69, "energies_of_other_net_spins_above_it_unrelaxed_eV": {"2 μB": 2.67}}, "top_of_the_host's_phonon_bands_in_r²SCAN": "628 cm⁻¹, from the force constants of a perfect cell of 160 sites. Those lack the long-range field of the longest longitudinal optical waves, which may lie higher, or in a gap. Without that field a gap among the optical bands can also close, and a mode in it then isn't listed.", "local_modes": [{"r²SCAN_wavenumber_cm⁻¹": 1064, "degeneracy": 1, "lies": "70% above the host's phonon bands", "shares_of_its_kinetic_energy": {"H#1": 0.96}, "moves_for_a_longest_of_1": {"H#1": "0.54 -0.81 -0.24"}, "changes_of_bonds_with_those_moves": {"H#1–In#2": 0.99, "H#1–In#3": -0.79, "H#1–In#5": -0.47}, "direction_of_H#1's_move": "18° from a ⟨110⟩ direction", "isotopes_in_r²SCAN": [{"change": "D in place of H at H#1", "wavenumber_cm⁻¹": 771, "shift_cm⁻¹": -293.0, "ratio_of_H's_to_D's": 1.38}], "by_method_cm⁻¹": {"r²SCAN": 1064, "HSE06": 1068, "PBEsol": 1022, "RPBE": 1069}, "methods'_range_as_%_of_their_mean": 4.4}, {"r²SCAN_wavenumber_cm⁻¹": 788, "degeneracy": 1, "lies": "26% above the host's phonon bands", "shares_of_its_kinetic_energy": {"H#1": 0.92}, "moves_for_a_longest_of_1": {"H#1": "-0.51 -0.54 0.67"}, "changes_of_bonds_with_those_moves": {"H#1–In#2": -0.13, "H#1–In#3": -0.24, "H#1–In#4": 0.99}, "direction_of_H#1's_move": "7° from a ⟨111⟩ direction", "isotopes_in_r²SCAN": [{"change": "D in place of H at H#1", "no_value": "It then mixes with other modes, or no longer counts as local."}], "by_method_cm⁻¹": {"r²SCAN": 788, "HSE06": 797, "PBEsol": 737, "RPBE": 781}, "methods'_range_as_%_of_their_mean": 7.7}, {"r²SCAN_wavenumber_cm⁻¹": 663, "degeneracy": 1, "lies": "6% above the host's phonon bands, but so near them that the longest longitudinal optical waves, which the cell lacks, may reach it", "shares_of_its_kinetic_energy": {"H#1": 0.58, "O#6": 0.06}, "moves_for_a_longest_of_1": {"H#1": "0.65 0.25 0.72", "O#6": "-0.06 -0.04 0.04"}, "changes_of_bonds_with_those_moves": {"H#1–In#2": -0.11, "H#1–In#3": -0.55, "H#1–In#4": -0.1, "H#1–In#5": 0.88}, "direction_of_H#1's_move": "15° from a ⟨110⟩ direction", "isotopes_in_r²SCAN": [{"change": "D in place of H at H#1", "no_value": "It then mixes with other modes, or no longer counts as local."}], "by_method_cm⁻¹": {"r²SCAN": 663, "HSE06": 671, "PBEsol": 627, "RPBE": 663}, "methods'_range_as_%_of_their_mean": 6.7}], "light_atoms_in_r²SCAN": [{"atom": "H#1", "neighbours_Å": {"In#2": 2.054, "In#3": 2.168, "In#4": 2.45, "In#5": 2.484}, "principal_axes": [{"axis": "-0.54 0.81 0.24", "force_constant_eV/Å²": 4.06, "own_wavenumber_cm⁻¹": 1047, "quartiles_cm⁻¹": [1060, 1060, 1060]}, {"axis": "-0.51 -0.54 0.67", "force_constant_eV/Å²": 2.17, "own_wavenumber_cm⁻¹": 765, "quartiles_cm⁻¹": [790, 790, 790]}, {"axis": "0.67 0.23 0.70", "force_constant_eV/Å²": 1.34, "own_wavenumber_cm⁻¹": 602, "quartiles_cm⁻¹": [570, 660, 660]}], "harmonic_zero_point_energy_saved_by_D_meV": 43}], "bonds_by_method_Å": {"H#1–In#2": {"r²SCAN": 2.054, "HSE06": 2.058, "PBEsol": 2.056, "RPBE": 2.051}}, "host_crystal": {"primitive_cell_Å": ["5.0785 5.0785 5.0785", "5.0785 -5.0785 -5.0785", "-5.0785 5.0785 -5.0785"], "supercell_matrices": {"80 sites": [[1, 0, 1], [0, 1, 1], [-1, -1, 0]]}}, "run_times": ["r²SCAN relaxation, force constants and local modes, in VASP, in the small cell (80 atoms): 1,366 s on 16 vCPUs (AMD EPYC).", "HSE06 relaxation and displacements, in VASP, in the small cell (80 atoms): 2,508 s on 32 vCPUs (Intel Xeon).", "PBEsol relaxation and displacements, in VASP, in the small cell (80 atoms): 454 s on 16 vCPUs (AMD EPYC).", "RPBE relaxation and displacements, in VASP, in the small cell (80 atoms): 776 s on 16 vCPUs (AMD EPYC).", "r²SCAN single point at another spin, in VASP, in the small cell (80 atoms): 338 s on 16 vCPUs (Intel Xeon)."]}